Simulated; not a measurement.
{"film": "amorphous Ga–Zn oxide (Ga:Zn = 2:1)", "defect": "one added O", "series": "Added O atoms in amorphous Ga–Zn oxide (Ga:Zn = 2:1), from site to site", "method": "Plane-wave PAW DFT in our DFT code, at the one k-point (¼, ¼, ¼) and at the film's own fixed lattice. r²SCAN found the structures, with the middle of a smooth cutoff at 330 eV in the searches and then at 540 eV. HSE06, DD-PBE0 and HISS are single points at those structures, at 510 eV. DD-PBE0 has 1/ε∞ = 0.313 of exact exchange, by the film's calculated ε∞, and HISS is a double range-separated hybrid. An even number of electrons was relaxed without spin, and then tested for a lower magnetic state in r²SCAN, but in the hybrids only at a peroxide's saddles with a narrow gap. \"HSE06, relaxed\" is no single point, but has each structure converged again in HSE06. At each charge DFT relaxed starting structures about the site. Where a first round of those gave a form of the wanted sort, with an even number of electrons, a learned potential proposed more. The lowest form of that sort was taken, which needn't be the lowest in the cell. Where hops were searched, it then settled, step by step, into any lower minimum that it reaches with its charge kept, either over less than 0.2 eV or, if that minimum is no hop away, by a way no higher than its lowest hop. The film wasn't annealed about it. At −2 the added O is an oxide ion like the rest, and is taken to be the one that is left over when all O are matched to the perfect film's sites by the least movement. At 0 two O are bonded, as a peroxide. The first starts lay within about 3.5 Å of the chosen O, and were followed wherever they relaxed to. The charge −1, which has one hole within 4.2 Å of the added O, was searched from their forms. A single hole counts as trapped if two atoms have at least 0.45 of its spin in r²SCAN, by Hirshfeld's moments. r²SCAN tends to spread a hole, and to distort the film too little about it. It may find none where a hybrid would, and the hybrids' single points may bind one too weakly. That, or a missed form, would make the correlation energy U too low. So a hole was also relaxed in HSE06 directly, with the metals pushed back from one O near the defect, and the spin set there. It began from r²SCAN's lowest minimum, or from the form with no hole, and r²SCAN's starts may include its result. In \"HSE06, relaxed\", levels and comparisons between sites take the lower of the two forms, unless that hole went over 4.2 Å away. Where it's over 0.1 eV the lower, those comparisons leave out the other methods' values that involve this charge, as a film's means always do. They leave out those values in every method where HSE06's hole didn't stay at the defect, and r²SCAN's lies over 0.2 eV above one that spread or went elsewhere. A hop moves the defect by over 1.5 Å, or changes which anions are bonded to each other. It keeps its charge all the way, and in r²SCAN has a barrier back of at least 0.15 eV. Ways on which the charge leaves for a band weren't aimed at, and don't count. An oxide ion often moves by pushing on the next, so any O within 3 Å of it may make that move. But where the spare's own place moves no more than 1.5 Å, it's called a rearrangement, and isn't ranked among the ion's hops. A peroxide's paths were searched without spin, so a lower one on which its two holes part would be missed. A hop's barrier is r²SCAN's highest saddle over the start, with no zero-point energy or correction for images. Where it has several, those within 0.1 eV of that one were tested too, and some lower ones, as where its prefactor is large. So was every saddle at which a peroxide's bond is over 1.6 Å long, or shared with a third O, as the hybrids raise those. Its rate adds the waiting time over any of them that lengthens the wait by a quarter or more in some method. An untested one may still be the slowest. A rate is along that one way, and counts no time in any minimum but the start. A hop's end may fall further. A single hop may be undone, so these aren't the activation energies of diffusion. Climbing-image nudged elastic bands (NEBs) ran towards the likeliest neighbouring minima. A saddle was sought at each hump, and any that converged was relaxed down both sides, until saddles, or NEBs with no hump, joined the two ends, or a few rounds had run. The lowest hops found are given, with each sort of end in turn. Rates are from harmonic transition-state theory with quantum modes and no thermal expansion, times Skodje and Truhlar's tunnelling factor for a parabolic barrier. A prefactor is one saddle's rate divided by exp(−barrier/kT), so it includes the zero-point energy, which the barrier leaves out. Every method's rate has r²SCAN's prefactor, in which any other mode within 15 cm⁻¹ of zero counts as 15. The modes are the whole cell's, at the lower cutoff. Structures and charges are r²SCAN's. A way that was still unjoined after a few rounds of NEBs was dropped, unless those put it under every joined hop, in which case more were run. In, Ga and Zn count as bonded to O, F or N within 2.65, 2.35 and 2.5 Å, and to Cl within 0.35 more. Two anions are bonded within 2.1 Å, or 2.3 with Cl. A metal's count of O leaves out an added O₂. Its bond to O is broken or made if it passes that length by 0.15 Å on both sides.", "film's_making": "The film is modelled by 8 cubic, periodic and stoichiometric cells of 168 atoms, with no surface and no hydrogen of their own. A learned potential cooled each from a melt, at 10 K/ps from 1,900 to 700 K, at no pressure. r²SCAN relaxed the cells to zero pressure, though a cube keeps a shear stress of about 1 GPa, and aged them: it put a vacancy (neutral, and +2) or a proton at each O, or a hydride beside each metal atom, relaxed, undid that and relaxed again, and kept any form that was over 0.04 eV lower with no O–O or metal–metal bond. A wider search can still find lower ones. A sputtered or ALD film isn't made so, and its structure may differ.", "known_errors": "At 14 sites of seven such defects in two compositions, r²SCAN's search was repeated with about twice the starts and paths. Two, of F and Cl in an O's place, found lower starts and hadn't ended. Of the others' 14 lowest barriers, eight stayed within 0.05 eV, and six fell, by 3 to 23%, so a lower hop is often missed. Converged again in cells four times as large, in r²SCAN at the lower cutoff, 13 barriers moved by 0.06 eV (root mean square; 4% of their mean), and one of them by about 20%. Another, which moves 26 atoms, didn't converge there. At the same structures, 94 r²SCAN barriers, none of them O₂'s, differed in VASP by 0.05 eV (root mean square; 4% of their mean), and the oxide ion's by 9%. Against the RPA at the same structures, 131 barriers of F, Cl, N₂ and the oxide ion differed by 8% in r²SCAN, 4% in HSE06, 5% in DD-PBE0 and 14% in HISS (root mean squares, over their mean of 1.3 eV). But 31 of a peroxide were on average 5% under the RPA's in r²SCAN, and 28% over it in HSE06, 33% in DD-PBE0 and 55% in HISS. These defects' prefactors weren't tested, and nor was the harmonic approximation.", "lab_check": "We know of no measured barrier or rate that is surely this defect's, so these values are unchecked.", "cell": {"atoms": "Ga48 Zn24 O96", "side_Å": 12.79, "film's_density_g/cm³": 5.08}, "site": "cell 5, site 118, an O that was chosen at random, apart from its cell's others", "charges": [{"charge": "−2", "start": {"it_is": "an oxide ion", "its_anions": [{"atom": "O", "its_metals_(and_how_many_O_each_has)": "Ga at 1.87 Å (4 O), Ga at 1.95 Å (5 O), Ga at 2.06 Å (5 O), Zn at 2.19 Å (4 O)", "Bader_charge_e": -1.34}]}, "other_charges'_lowest_forms,_with_electrons_at_the_conduction_edge": {"0": {"away_Å": 6.9, "over_this_start,_with_that_move_but_no_barrier_eV": {"r²SCAN": 2.85, "HSE06": 3.38, "DD-PBE0": 4.51, "HISS": 4.28, "HSE06, relaxed": 3.42}}, "−1": {"away_Å": 2.7, "over_this_start,_with_that_move_but_no_barrier_eV": {"r²SCAN": 1.56, "HSE06": 2.14, "DD-PBE0": 2.8, "HISS": 2.79, "HSE06, relaxed": 2.11}}}, "search": "89 relaxations at neighbouring places, 78 NEBs and 77 saddles, some of which may be the same", "hops": [{"hop": "the spare oxide ion moves on", "the_spare's_place_moves,_whichever_O_takes_it,_by_Å": 3.84, "saddles_on_the_way": 1, "film's_change": {"furthest_move": "O by 1.70 Å", "move_over_0.5_Å": "7 O and 4 Ga", "bonds_broken": "5 Ga–O and 2 Zn–O", "bonds_made": "5 Ga–O and 3 Zn–O"}, "saddle": {"its_unstable_mode_moves_most": "O", "moving_O's_metals": "Ga at 1.85 Å (4 O), Ga at 2.01 Å (5 O), Ga at 2.26 Å (5 O), Zn at 2.45 Å (6 O)", "atoms_within_3.5_Å_of_the_moving_O_xyz": "O 0.00 0.00 0.00; Ga -1.38 0.79 0.95; Ga 1.58 -0.64 -1.06; Ga -1.09 0.53 -1.91; Zn 1.06 2.11 0.62; O 0.64 0.12 -2.48; O -2.45 0.70 -0.57; Ga 1.89 -0.28 1.83; O 2.64 0.24 0.17; O 0.40 2.59 -1.13; O 0.72 0.89 2.69; O -0.86 2.56 1.16; O 1.60 -2.51 -0.79; O 1.29 -2.00 2.04; O -2.01 0.14 2.52", "imaginary_wavenumber_cm⁻¹": 145}, "end": {"it_is": "an oxide ion", "its_anions": [{"atom": "O", "its_metals_(and_how_many_O_each_has)": "Ga at 1.84 Å (4 O), Zn at 1.97 Å (4 O), Ga at 1.99 Å (5 O)", "Bader_charge_e": -1.32}]}, "end_over_the_start_eV": {"r²SCAN": -0.15, "HSE06": -0.2, "DD-PBE0": -0.2, "HISS": -0.22, "HSE06, relaxed": -0.19}, "barrier_eV": {"r²SCAN": 0.56, "HSE06": 0.61, "DD-PBE0": 0.66, "HISS": 0.74, "HSE06, relaxed": 0.61}, "barrier's_range_across_methods": {"eV": 0.18, "percent_of_their_mean": 28}, "zero-point_change_eV": -0.05, "rates": {"100 °C": {"prefactor_THz": 180.0, "log10_of_the_rate_per_second": {"r²SCAN": 6.6, "HSE06": 6.0, "DD-PBE0": 5.3, "HISS": 4.2, "HSE06, relaxed": 6.0}, "range_in_decades": 2.4}, "250 °C": {"prefactor_THz": 150.0, "log10_of_the_rate_per_second": {"r²SCAN": 8.7, "HSE06": 8.3, "DD-PBE0": 7.8, "HISS": 7.0, "HSE06, relaxed": 8.3}, "range_in_decades": 1.7}, "400 °C": {"prefactor_THz": 140.0, "log10_of_the_rate_per_second": {"r²SCAN": 9.9, "HSE06": 9.6, "DD-PBE0": 9.2, "HISS": 8.6, "HSE06, relaxed": 9.6}, "range_in_decades": 1.3}}}, {"hop": "the spare oxide ion moves on", "the_spare's_place_moves,_whichever_O_takes_it,_by_Å": 6.97, "saddles_on_the_way": 6, "film's_change": {"furthest_move": "O by 2.06 Å", "move_over_0.5_Å": "14 O, 7 Zn and 4 Ga", "bonds_broken": "6 Ga–O and 9 Zn–O", "bonds_made": "8 Ga–O and 11 Zn–O"}, "saddle": {"its_unstable_mode_moves_most": "O", "moving_O's_metals": "Ga at 1.76 Å (4 O), Zn at 1.84 Å (4 O)", "atoms_within_3.5_Å_of_the_moving_O_xyz": "O 0.00 0.00 0.00; Ga -0.55 1.56 0.61; Zn 0.06 -1.75 -0.55; O 1.06 2.40 -0.05; Ga 2.31 1.23 -0.83; Ga -2.78 -0.78 0.15; O 0.48 -2.56 1.25; O -1.89 -2.10 -0.84; O -2.54 0.50 1.48; O -0.27 1.49 2.60; O 2.50 -0.38 -1.78; O -2.97 0.25 -1.42; O 2.38 -0.20 2.33; O -1.84 2.80 0.34; Ga 2.04 -1.97 1.94; O -0.36 -0.95 -3.29; Ga -1.73 -0.31 2.98; O 1.22 -2.81 -1.64", "imaginary_wavenumber_cm⁻¹": 154}, "end": {"it_is": "an oxide ion", "its_anions": [{"atom": "O", "its_metals_(and_how_many_O_each_has)": "Ga at 1.78 Å (4 O), Ga at 1.89 Å (5 O), Zn at 1.91 Å (4 O)", "Bader_charge_e": -1.32}]}, "end_over_the_start_eV": {"r²SCAN": 0.15, "HSE06": 0.15, "DD-PBE0": 0.13, "HISS": 0.19, "HSE06, relaxed": 0.15}, "barrier_eV": {"r²SCAN": 0.59, "HSE06": 0.65, "DD-PBE0": 0.7, "HISS": 0.8, "HSE06, relaxed": 0.65}, "barrier's_range_across_methods": {"eV": 0.21, "percent_of_their_mean": 31}, "zero-point_change_eV": -0.05, "rates": {"100 °C": {"prefactor_THz": 83.0, "log10_of_the_rate_per_second": {"r²SCAN": 6.0, "HSE06": 5.2, "DD-PBE0": 4.4, "HISS": 3.2, "HSE06, relaxed": 5.1}, "range_in_decades": 2.8}, "250 °C": {"prefactor_THz": 69.0, "log10_of_the_rate_per_second": {"r²SCAN": 8.2, "HSE06": 7.6, "DD-PBE0": 7.1, "HISS": 6.2, "HSE06, relaxed": 7.6}, "range_in_decades": 2.0}, "400 °C": {"prefactor_THz": 64.0, "log10_of_the_rate_per_second": {"r²SCAN": 9.4, "HSE06": 9.0, "DD-PBE0": 8.5, "HISS": 7.8, "HSE06, relaxed": 8.9}, "range_in_decades": 1.6}}, "notes": ["Much of the cell rearranges on the way, so its barrier and prefactor may depend strongly on the cell's size."]}], "barriers_of_the_other_hops_that_were_found,_in_r²SCAN_at_the_lower_cutoff_eV": [0.91, 1.24, 1.52, 1.73, 1.83, 2.1, 2.54, 3.06], "notes": ["While its hops were searched, it settled 0.73 eV under the first search's lowest form, in r²SCAN, and they start from there.", "r²SCAN's search also met a minimum 0.42 eV under the start, with the defect 6.9 Å away and 18 of the atoms moved by over 0.5 Å. That may be a gain of the film's own."]}, {"charge": "0", "start": {"it_is": "a peroxide ion", "bonds": ["O–O at 1.488 Å"], "its_anions": [{"atom": "O", "its_metals_(and_how_many_O_each_has)": "Zn at 1.94 Å (4 O), Ga at 2.20 Å (5 O)", "Bader_charge_e": -0.69}, {"atom": "O", "its_metals_(and_how_many_O_each_has)": "Ga at 1.90 Å (4 O), Zn at 2.00 Å (5 O)", "Bader_charge_e": -0.73}]}, "other_charges'_lowest_forms,_with_electrons_at_the_conduction_edge": {"−1": {"away_Å": 5.7, "over_this_start,_with_that_move_but_no_barrier_eV": {"r²SCAN": -1.29, "HSE06": -1.24, "DD-PBE0": -1.71, "HISS": -1.49, "HSE06, relaxed": -1.3}}, "−2": {"away_Å": 6.9, "over_this_start,_with_that_move_but_no_barrier_eV": {"r²SCAN": -2.85, "HSE06": -3.38, "DD-PBE0": -4.51, "HISS": -4.28, "HSE06, relaxed": -3.42}}}, "search": "36 relaxations at neighbouring places, 12 NEBs and 10 saddles, some of which may be the same", "hops": [{"hop": "the O–O bond passes to another pair of O", "saddles_on_the_way": 1, "film's_change": {"furthest_move": "O by 2.08 Å", "move_over_0.5_Å": "2 O", "bonds_broken": "1 Ga–O and 1 Zn–O", "bonds_made": "1 Ga–O and 2 Zn–O"}, "saddle": {"its_unstable_mode_moves_most": "O", "bonds": ["O–O at 1.970 Å", "O–O at 2.065 Å"], "its_anions": [{"atom": "O", "its_metals_(and_how_many_O_each_has)": "Ga at 1.91 Å (5 O), Zn at 1.95 Å (4 O), Zn at 2.08 Å (6 O)", "Bader_charge_e": -0.99}, {"atom": "O", "its_metals_(and_how_many_O_each_has)": "Ga at 1.86 Å (4 O), Ga at 1.87 Å (5 O), Zn at 2.15 Å (5 O)", "Bader_charge_e": -1.12}, {"atom": "O", "its_metals_(and_how_many_O_each_has)": "Zn at 1.93 Å (6 O), Ga at 2.13 Å (5 O)", "Bader_charge_e": -0.68}], "moving_O's_metals": "Zn at 1.93 Å (6 O), Ga at 2.13 Å (5 O)", "atoms_within_3.5_Å_of_the_moving_O_xyz": "O 0.00 0.00 0.00; Zn 1.24 -0.14 1.47; O 1.69 -0.93 -0.41; O -1.40 1.35 0.68; Ga 0.31 -1.26 -1.70; Ga -1.30 -2.30 0.65; O -0.95 -0.18 -2.55; O 0.36 -2.17 1.70; Ga -1.28 2.53 -0.76; Ga -2.50 -0.12 -1.59; O -0.49 -2.77 -1.00; O -2.78 -1.31 -0.21; O 0.53 1.20 2.85; O 2.63 1.48 1.05; O 0.30 2.79 -1.58; Ga -1.10 2.10 2.36; Zn 2.11 -2.62 0.47", "imaginary_wavenumber_cm⁻¹": 287}, "end": {"it_is": "a peroxide ion", "bonds": ["O–O at 1.476 Å"], "its_anions": [{"atom": "O", "its_metals_(and_how_many_O_each_has)": "Ga at 1.91 Å (5 O), Ga at 1.93 Å (4 O), Zn at 2.25 Å (5 O)", "Bader_charge_e": -0.8}, {"atom": "O", "its_metals_(and_how_many_O_each_has)": "Zn at 2.05 Å (6 O)", "Bader_charge_e": -0.66}]}, "end_over_the_start_eV": {"r²SCAN": 0.22, "HSE06": 0.2, "DD-PBE0": 0.2, "HISS": 0.21, "HSE06, relaxed": 0.2}, "barrier_eV": {"r²SCAN": 1.1, "HSE06": 1.51, "DD-PBE0": 1.62, "HISS": 1.82, "HSE06, relaxed": 1.48}, "barrier's_range_across_methods": {"eV": 0.72, "percent_of_their_mean": 48}, "zero-point_change_eV": -0.05, "rates": {"100 °C": {"prefactor_THz": 28.0, "log10_of_the_rate_per_second": {"r²SCAN": -1.5, "HSE06": -6.9, "DD-PBE0": -8.5, "HISS": -11.2, "HSE06, relaxed": -6.6}, "range_in_decades": 9.7}, "250 °C": {"prefactor_THz": 22.0, "log10_of_the_rate_per_second": {"r²SCAN": 2.7, "HSE06": -1.2, "DD-PBE0": -2.3, "HISS": -4.2, "HSE06, relaxed": -0.9}, "range_in_decades": 6.9}, "400 °C": {"prefactor_THz": 20.0, "log10_of_the_rate_per_second": {"r²SCAN": 5.0, "HSE06": 2.0, "DD-PBE0": 1.1, "HISS": -0.4, "HSE06, relaxed": 2.2}, "range_in_decades": 5.4}}}], "barriers_of_the_other_hops_that_were_found,_in_r²SCAN_at_the_lower_cutoff_eV": [1.26, 1.38, 1.48, 1.57, 2.08, 2.24, 2.29, 2.58], "notes": ["In r²SCAN, HSE06, DD-PBE0, HISS and relaxed HSE06, another charge's lowest form lies under the top of every hop that was found, so it may sooner change its charge in a film that has free electrons. Doing so in place may take more."]}], "note_on_the_runs": "A run of rough relaxations has up to four, with the time of all and the steps of the longest.", "run_times": ["rough r²SCAN relaxations of a search, in our DFT code, 34 runs (169 atoms): 250 to 2,592 s each on 4 vCPUs (AMD EPYC, AMD EPYC 9755, Intel Xeon).", "rough r²SCAN bands, with their saddles and descents, in our DFT code, 90 runs (169 atoms): 176 to 6,170 s each on 4 vCPUs (AMD EPYC, AMD EPYC 9755, Intel Xeon).", "r²SCAN saddle search and single point, in our DFT code, 3 runs (169 atoms): 264 to 570 s each on 8 vCPUs (AMD EPYC 9755, Intel Xeon).", "single points in HSE06, DD-PBE0, HISS, with the search for lower states, in our DFT code, 6 runs (169 atoms): 37 to 50 s each on one H100.", "HSE06 saddle search and single point, in our DFT code, 3 runs (169 atoms): 25 to 33 s each on one H100.", "r²SCAN relaxation and single point, in our DFT code, 3 runs (169 atoms): 180 to 288 s each on 8 vCPUs (AMD EPYC, AMD EPYC 9755).", "HSE06 relaxation and single point, in our DFT code, 3 runs (169 atoms): 20 to 64 s each on one H100.", "the whole cell's rough r²SCAN force constants, by finite differences, in our DFT code, 6 runs (169 atoms): 160 to 309 s each on one H100.", "single points in r²SCAN, HSE06, DD-PBE0, HISS, with the search for lower states, in our DFT code, 2 runs (169 atoms): 38 to 43 s each on one H100."]}